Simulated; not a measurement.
{"formula": "Sn2PoS6", "space_group": "P-31m", "property": "band gap", "method": {"name": "HSE06, without phonons or spin–orbit coupling, but for the values that name the coupling", "program": "dft", "known_error": "We have no test against measurement on compounds of Po or At, and in our tests on 56 of Tl, Pb or Bi, HSE06 without spin–orbit coupling missed the measured gap by 0.5 eV on average, and was usually too wide."}, "notes": ["HSE06's band edges were sought on its k-mesh, at points where the ground state's bands lie at or near their edges, and where its own levels pointed to a narrower gap. So a place that symmetry doesn't fix is usually taken from those bands, and is only rough.", "The change that spin–orbit coupling makes to the gap is from HSE06 made self-consistent with it.", "In our tests on 16 gaps under 4 eV, HSE06 with the coupling was 0.2 eV narrower than measured on average, and it can be 1 eV narrower in an ionic crystal.", "Coordinates of k are in the reciprocal axes of the conventional cell.", "The remaining notes are on the crystal's structure and ground state.", "Nearly all the compounds of Po from which the hull is built are copies of like elements' compounds, so a missing competing phase is likelier than usual."], "structure": {"cell": {"a": 6.496, "c": 6.013}, "sites": [["Sn", "2c", "1/3", "2/3", 0], ["Po", "1a", 0, 0, 0], ["S", "6k", 0.3522, 0, 0.2481]], "relaxed_in": "r²SCAN+rVV10", "starting_structure": "a guess, made by putting other elements into another crystal's structure, with its cell estimated from like compounds, by learned potentials and a fit to DFT's volumes"}, "values": {"band_gap_eV": 1.92, "gap_type": "indirect", "valence_top_at": "near k = (0.07, 0.01, 0.5)", "conduction_bottom_at": "near k = (0.64, −0.28, 0.33)", "least_direct_gap_eV": 2.48, "least_direct_gap_at": "A", "band_gap_with_spin_orbit_eV": 1.5, "least_direct_gap_with_spin_orbit_eV": 1.63}, "ground_state": {"method": "r²SCAN+rVV10", "program": "dft", "energy_above_hull_meV_per_atom": 0, "band_gap_eV": 1.48, "band_gap_with_spin_orbit_eV": 1.17, "magnetic_order": "none"}, "run_times": {"this_property": ["HSE06 single point with band energies, 2 runs (9 atoms): 26 s (3×3×3 k-mesh, bands at 4 k-points) and 52 s (81 k-points, bands at 8 k-points) on 16 vCPUs (Intel Xeon).", "HSE06+SOC single point with band energies (9 atoms, 3×3×3 k-mesh, bands at 4 k-points): 2.6 min on 16 vCPUs (Intel Xeon).", "Together these used 62 vCPU-minutes."]}}